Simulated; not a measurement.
{"subject": "Diffusion of S along the Σ5 (310)[001] symmetric tilt boundary of Ir (fcc)", "series": ["Solutes and the host's own atoms diffusing along the Σ5 (310)[001] symmetric tilt boundary of Ir (fcc), in which the moving element changes", "Diffusion of S along grain boundaries of Ir (fcc), in which the boundary changes", "Diffusion of S along the Σ5 (310)[001] symmetric tilt boundary of metals, in which the host changes"], "method": "Plane-wave PAW r²SCAN, at a cutoff of 570 eV, with no spin–orbit coupling, zero-point energy, tunnelling or entropy. The periodic cell has 176 sites and one defect, 9.8 Å from its images. Its size is fixed, as are the atoms at its second boundary, 13.8 Å away. The perfect crystal's cell has 108 sites, and meshes that are about as dense. A learned potential proposed the defect's forms and the hops between them, some of several atoms at once, within about 4.5 Å of the boundary. An optimiser of ours then relaxed on r²SCAN's forces the forms that might be lowest, and the forms and saddles of the lowest routes, aiming at 0.03 eV/Å, on 4 k-points and with a Gaussian smearing of 0.25 eV. Those runs had no spin. It passed by those of the host's hops that the potential, corrected by the case's DFT results, put about 0.3 eV or more under their route's top. Hops in which atoms pass from site to site in a ring round the cell were left out. Each relaxed hop was traced from end to end, in steps that move no atom by more than about 1 Å, so a short one may have no points but its ends and its top. No frequencies were calculated. Each energy is a single point on 23 k-points, with a search for lower electronic states, extrapolated from a smearing of 0.15 eV. There the program solves a few k-points and interpolates to the rest, and the search's trials take a coarser mesh. The other methods are such single points on r²SCAN's deciding structures, on 23 k-points, scaled to their own volume of Ir: PBEsol (330 eV, lengths × 0.9959) and RPBE (330 eV, lengths × 1.011). Lengths, charges and moments are r²SCAN's. A route is a chain of hops that carries S on without end, at least partly along the named direction, and its migration barrier is its highest point over that defect's lowest form. A guest and its vacancy or extra atom travel together, within about half the cell's width, so routes on which they part are left out. Each activation energy counts from the lowest state in its own cell, so where the boundary binds the mover it can have a higher one than the crystal and still carry more. An activation energy adds the cost of forming that defect from the lowest state of S in the same cell, with the host's atoms taken from or given to the perfect crystal.", "known_errors": "In random cases without a gap, a second search, twice as hard and on another potential, changed the easiest direction's value by 0.03 eV on average (2% of the mean value), and by over 0.1 eV in 4 of 32, and the other direction's by 0.02 eV on average (1% of the mean value), and by over 0.1 eV in 3 of 32. In tests, mostly of metals' grain boundaries, a new search in a cell of about twice the area changed the easiest direction's value by 0.15 eV on average (8% of the mean value), and by over 0.1 eV in 7 of 12, and the other direction's by 0.13 eV on average (6% of the mean value), and by over 0.1 eV in 3 of 11. One ordered boundary or interface at 0 K isn't a real one, which is more disordered and has many routes.", "lab_check": "This sort missed its lab check, of activation energies in metals. Differences between guests in one metal were off by 0.41 eV, or 148% of their measured size. Differences between metals' self-diffusion were off by 0.50 eV, or 54% of their measured size. Most guests' measurements are of the triple product, which includes segregation, and were compared with the route's top over the guest in the perfect crystal. The median of three of our higher-energy boundaries stood for a polycrystal. Each was taken in its easiest direction, though a real polycrystal needs the harder ones too.", "clean_boundary": {"method": "r²SCAN", "crystal": "fcc", "sigma": 5, "disorientation_deg": 36.87, "energy_J_m2": 1.66, "excess_volume_A": 0.41, "work_of_separation_J_m2": 5.01, "roomiest_hole_radius_A": 2.13, "roomiest_hole_radius_in_the_bulk_A": 1.92, "repeat_in_coincidence_cells": 1, "found_by": "A search of 1,660 trials on interatomic potentials, ranked by the learned PET-MAD, varied the grains' slide, the boundary's number of atoms and its repeat, at the crystal's composition. r²SCAN relaxed the lowest candidates, and this is the lowest of those that ended soundly, or the simplest that ties with it."}, "in_the_perfect_crystal": [{"defect": "S on a site", "searched": {"PET-MAD": {"starts": 5, "forms": 2}, "r²SCAN": {"forms": 2}}, "forms": [{"form": "A", "S": {"neighbours_A": {"Ir": [2.34, 2.34, 2.35, 2.35]}, "next_atom_beyond_those_A": 2.83, "Voronoi_volume_A3": 14.2, "from_the_nearest_Ir_site_A": 0.62, "Bader_charge_e": -0.19}, "over_the_lowest_form_eV": {"r²SCAN": 0.0}}, {"form": "B", "S": {"neighbours_A": {"Ir": [2.3, 2.31, 2.31]}, "next_atom_beyond_those_A": 2.79, "Voronoi_volume_A3": 14.3, "from_the_nearest_Ir_site_A": 0.58, "Bader_charge_e": -0.17}, "over_the_lowest_form_eV": {"r²SCAN": 0.07}}], "lowest_form_over_the_lowest_state_of_S_here_eV": {"r²SCAN": 0.0, "PBEsol": 0.0, "RPBE": 0.0}}, {"defect": "S in place of Ir, with one Ir vacancy", "searched": {"PET-MAD": {"starts": 20, "forms": 9, "paths": 128}, "r²SCAN": {"forms": 2, "paths": 5, "further_tops_looked_at": 1}}, "forms": [{"form": "A", "S": {"neighbours_A": {"Ir": [2.35, 2.35, 2.35, 2.35]}, "next_atom_beyond_those_A": 2.92, "Voronoi_volume_A3": 16.8, "from_the_nearest_Ir_site_A": 0.96, "Bader_charge_e": -0.24}, "emptiest_Ir_site_before_it_was_emptied": {"neighbours_A": {"Ir": [2.72, 2.72, 2.72, 2.72, 2.72, 2.72, 2.72, 2.72, 2.72, 2.72, 2.72, 2.72]}, "next_atom_beyond_those_A": 3.84, "Voronoi_volume_A3": 14.2}, "nearest_atom_to_that_site_now_A": 1.76, "S_to_that_A": 1.76, "over_the_lowest_form_eV": {"r²SCAN": 0.0}}, {"form": "B", "S": {"neighbours_A": {"Ir": [2.27, 2.27, 2.5, 2.5]}, "next_atom_beyond_those_A": 2.82, "Voronoi_volume_A3": 15.8, "from_the_nearest_Ir_site_A": 0.6, "Bader_charge_e": -0.19}, "emptiest_Ir_site_before_it_was_emptied": {"neighbours_A": {"Ir": [2.72, 2.72, 2.72, 2.72, 2.72, 2.72, 2.72, 2.72, 2.72, 2.72, 2.72, 2.72]}, "next_atom_beyond_those_A": 3.84, "Voronoi_volume_A3": 14.2}, "nearest_atom_to_that_site_now_A": 2.52, "S_to_that_A": 2.52, "over_the_lowest_form_eV": {"r²SCAN": 0.45}}], "lowest_form_over_the_lowest_state_of_S_here_eV": {"r²SCAN": 0.74, "PBEsol": 1.05, "RPBE": 0.8}, "main_hops": [{"hop": 1, "between_forms": ["B", "A"], "atoms_that_move_A": [["Ir", 2.68]], "Ir_at_the_top": {"neighbours_A": {"S": [2.28], "Ir": [2.53, 2.57, 2.59, 2.8, 2.84, 2.86]}, "next_atom_beyond_those_A": 3.28, "Voronoi_volume_A3": 17.6, "Bader_charge_e": 0.11}, "top_over_its_two_ends_eV": {"r²SCAN": [1.52, 1.97]}, "top_over_the_lowest_form_eV": {"r²SCAN": 1.97}}], "lowest_route_in_any_direction": {"hops_in_a_repeat": 7, "repeat_A": 2.72, "highest_hop": 1, "migration_barrier_eV": {"r²SCAN": 1.97, "PBEsol": 1.97, "RPBE": 1.83}}}, {"defect": "S as an interstitial, or on a site beside an interstitial Ir atom", "not_calculated": "The learned potential put this defect's forms, and any routes that it found, over 1 eV above another's."}], "at_the_boundary": [{"defect": "S on a site", "searched": {"PET-MAD": {"starts": 23, "forms": 8}, "r²SCAN": {"forms": 2}}, "forms": [{"form": "A", "S": {"height_A": 0.72, "neighbours_A": {"Ir": [2.21, 2.24, 2.3, 2.34, 2.39]}, "next_atom_beyond_those_A": 3.09, "Voronoi_volume_A3": 14.8, "from_the_nearest_Ir_site_A": 1.55, "Bader_charge_e": -0.26}, "over_the_lowest_form_eV": {"r²SCAN": 0.0}}], "lowest_form_over_the_lowest_state_of_S_here_eV": {"r²SCAN": 0.39, "PBEsol": 0.58, "RPBE": 0.38}}, {"defect": "S in place of Ir, with one Ir vacancy", "not_calculated": "The learned potential put this defect's forms, and any routes that it found, over 1 eV above another's."}, {"defect": "S as an interstitial, or on a site beside an interstitial Ir atom", "searched": {"PET-MAD": {"starts": 134, "forms": 53, "paths": 703}, "r²SCAN": {"forms": 6, "paths": 8, "further_tops_looked_at": 16}}, "forms": [{"form": "A", "S": {"height_A": 0.66, "neighbours_A": {"Ir": [2.26, 2.29, 2.29, 2.32, 2.48, 2.48]}, "next_atom_beyond_those_A": 2.83, "Voronoi_volume_A3": 12.9, "from_the_nearest_Ir_site_A": 1.54, "Bader_charge_e": -0.29}, "host_atoms_well_off_their_sites": 1, "over_the_lowest_form_eV": {"r²SCAN": 0.0}}, {"form": "B", "S": {"height_A": 0.43, "neighbours_A": {"Ir": [2.17, 2.22, 2.22, 2.22, 2.24]}, "next_atom_beyond_those_A": 3.05, "Voronoi_volume_A3": 12.7, "from_the_nearest_Ir_site_A": 1.73, "Bader_charge_e": -0.22}, "over_the_lowest_form_eV": {"r²SCAN": 0.45}}, {"form": "C", "S": {"height_A": 0.75, "neighbours_A": {"Ir": [2.17, 2.22, 2.28, 2.28, 2.32]}, "next_atom_beyond_those_A": 2.65, "Voronoi_volume_A3": 11.5, "from_the_nearest_Ir_site_A": 2.08, "Bader_charge_e": -0.29}, "over_the_lowest_form_eV": {"r²SCAN": 0.47}}, {"form": "D", "S": {"height_A": 0.56, "neighbours_A": {"Ir": [2.2, 2.22, 2.22, 2.22]}, "next_atom_beyond_those_A": 2.75, "Voronoi_volume_A3": 14.0, "from_the_nearest_Ir_site_A": 1.1, "Bader_charge_e": -0.24}, "Ir_atom_farthest_off_a_site": {"height_A": 0.41, "neighbours_A": {"S": [2.22], "Ir": [2.41, 2.53, 2.55, 2.61, 2.8, 2.82, 2.86]}, "next_atom_beyond_those_A": 3.39, "Voronoi_volume_A3": 14.7, "from_the_nearest_Ir_site_A": 1.15}, "S_to_that_A": 2.22, "host_atoms_well_off_their_sites": 1, "over_the_lowest_form_eV": {"r²SCAN": 0.95}}, {"form": "E", "S": {"height_A": 0.11, "neighbours_A": {"Ir": [2.15, 2.16, 2.18, 2.21, 2.38]}, "next_atom_beyond_those_A": 2.87, "Voronoi_volume_A3": 12.5, "from_the_nearest_Ir_site_A": 1.63, "Bader_charge_e": -0.25}, "over_the_lowest_form_eV": {"r²SCAN": 1.31}}], "lowest_form_over_the_lowest_state_of_S_here_eV": {"r²SCAN": 0.0, "PBEsol": 0.0, "RPBE": 0.0}, "main_hops": [{"hop": 1, "between_forms": ["C", "one that isn't listed"], "atoms_that_move_A": [["S", 1.38]], "S_at_the_top": {"height_A": 0.43, "neighbours_A": {"Ir": [2.12, 2.17, 2.24, 2.32, 2.33]}, "next_atom_beyond_those_A": 2.81, "Voronoi_volume_A3": 12.6, "Bader_charge_e": -0.26}, "top_over_the_lowest_form_eV": {"r²SCAN": 1.27}}, {"hop": 2, "between_forms": ["B", "D"], "atoms_that_move_A": [["S", 1.62], ["Ir", 1.06]], "S_at_the_top": {"height_A": 0.51, "neighbours_A": {"Ir": [2.18, 2.19, 2.2]}, "next_atom_beyond_those_A": 2.54, "Voronoi_volume_A3": 13.8, "Bader_charge_e": -0.27}, "top_over_its_two_ends_eV": {"r²SCAN": [0.85, 0.35]}, "top_over_the_lowest_form_eV": {"r²SCAN": 1.3}}, {"hop": 3, "between_forms": ["E", "C"], "atoms_that_move_A": [["S", 1.96]], "S_at_the_top": {"height_A": 0.11, "neighbours_A": {"Ir": [2.15, 2.16, 2.18, 2.21, 2.38]}, "next_atom_beyond_those_A": 2.87, "Voronoi_volume_A3": 12.5, "Bader_charge_e": -0.25}, "top": "Its higher end, as no barrier was found between the two.", "top_over_its_two_ends_eV": {"r²SCAN": [0.0, 0.84]}, "top_over_the_lowest_form_eV": {"r²SCAN": 1.31}}, {"hop": 4, "between_forms": ["E", "C"], "atoms_that_move_A": [["S", 2.41]], "S_at_the_top": {"height_A": 0.03, "neighbours_A": {"Ir": [2.14, 2.15, 2.16, 2.17]}, "next_atom_beyond_those_A": 2.67, "Voronoi_volume_A3": 12.9, "Bader_charge_e": -0.23}, "top_over_its_two_ends_eV": {"r²SCAN": [0.02, 0.86]}, "top_over_the_lowest_form_eV": {"r²SCAN": 1.33}}], "lowest_route_along_[001]": {"hops_in_a_repeat": 2, "repeat_A": {"[001]": 3.84, "[1-30]": 0.0}, "highest_hop": 4, "migration_barrier_eV": {"r²SCAN": 1.33, "PBEsol": 1.49, "RPBE": 1.23}}, "lowest_route_along_[1-30]": {"hops_in_a_repeat": 8, "repeat_A": {"[001]": 0.0, "[1-30]": 6.08}, "highest_hop": 2, "migration_barrier_eV": {"r²SCAN": 1.3, "PBEsol": 1.43, "RPBE": 1.2}}}], "result": {"in the perfect crystal": {"carried_in_r²SCAN_by": "S in place of Ir, with one Ir vacancy", "activation_energy_eV": {"r²SCAN": 2.72, "PBEsol": 3.02, "RPBE": 2.62}}, "along [001]": {"carried_in_r²SCAN_by": "S as an interstitial, or on a site beside an interstitial Ir atom", "activation_energy_eV": {"r²SCAN": 1.33, "PBEsol": 1.49, "RPBE": 1.23}}, "along [1-30]": {"carried_in_r²SCAN_by": "S as an interstitial, or on a site beside an interstitial Ir atom", "activation_energy_eV": {"r²SCAN": 1.3, "PBEsol": 1.43, "RPBE": 1.2}}, "segregation_energy_eV_negative_if_bound": {"r²SCAN": -2.05, "PBEsol": -2.04, "RPBE": -1.8}, "easiest_top_over_the_lowest_state_in_the_perfect_crystal_eV": {"r²SCAN": -0.75, "PBEsol": -0.61, "RPBE": -0.59}, "easiest_direction_less_the_perfect_crystal_eV": {"r²SCAN": -1.42, "PBEsol": -1.59, "RPBE": -1.42}, "agreement": "The methods agree on the sign. In r²SCAN, PBEsol and RPBE the activation energy is lower along the boundary. They span 0.17 eV, or 11% of the largest.", "with_the_segregation_energy_counted": {"about": "That difference plus the segregation energy is the change in the activation energy of the flux of S, while it's dilute and in equilibrium with the perfect crystal. A strongly bound one soon fills its sites, and then gains less.", "easiest_direction_less_the_perfect_crystal_eV": {"r²SCAN": -3.47, "PBEsol": -3.63, "RPBE": -3.22}, "agreement": "The methods agree on the sign. In r²SCAN, PBEsol and RPBE that flux has a lower activation energy along the boundary. They span 0.41 eV, or 11% of the largest."}, "log10_rates": {"about": "The common logarithm of (kT/h) exp(−E/kT), per second, with that activation energy as E. The prefactor is assumed, and entropies and correlation are left out, so it may be off by a few powers of ten.", "at_100_C": {"easiest direction": {"r²SCAN": -4.7, "PBEsol": -6.4, "RPBE": -3.3, "spread": 3.1}, "perfect crystal": {"r²SCAN": -23.8, "PBEsol": -27.9, "RPBE": -22.5, "spread": 5.4}}, "at_400_C": {"easiest direction": {"r²SCAN": 3.4, "PBEsol": 2.4, "RPBE": 4.2, "spread": 1.8}, "perfect crystal": {"r²SCAN": -7.2, "PBEsol": -9.5, "RPBE": -6.5, "spread": 3.0}}}}, "structures": {"of": "S as an interstitial, or on a site beside an interstitial Ir atom, at the boundary, relaxed in r²SCAN", "cell_A": [[7.69, 6.0794, 0.0], [-7.69, 6.0794, 0.0], [0.0, 0.0, 27.5599]], "boundary_at_z_A": 13.78, "symbols": "Ir Ir Ir Ir Ir Ir Ir Ir Ir Ir Ir Ir Ir Ir Ir Ir Ir Ir Ir Ir Ir Ir Ir Ir Ir Ir Ir Ir Ir Ir Ir Ir Ir Ir Ir Ir Ir Ir Ir Ir Ir Ir Ir Ir Ir Ir Ir Ir Ir Ir Ir Ir Ir Ir Ir Ir Ir Ir Ir Ir Ir Ir Ir Ir Ir Ir Ir Ir Ir Ir Ir Ir Ir Ir Ir Ir Ir Ir Ir Ir Ir Ir Ir Ir Ir Ir Ir Ir Ir Ir Ir Ir Ir Ir Ir Ir Ir Ir Ir Ir Ir Ir Ir Ir Ir Ir Ir Ir Ir Ir Ir Ir Ir Ir Ir Ir Ir Ir Ir Ir Ir Ir Ir Ir Ir Ir Ir Ir Ir Ir Ir Ir Ir Ir Ir Ir Ir Ir Ir Ir Ir Ir Ir Ir Ir Ir Ir Ir Ir Ir Ir Ir Ir Ir Ir Ir Ir Ir Ir Ir Ir Ir Ir Ir Ir Ir Ir Ir Ir Ir Ir Ir Ir Ir Ir Ir S", "lowest_form_A": [[-0.96, 8.61, 0.59], [-2.88, 6.67, 1.09], [-0.96, 10.94, 1.81], [-0.96, 7.9, 25.75], [-2.88, 9.71, 26.47], [-0.96, 11.64, 26.97], [2.88, 2.53, 0.59], [0.96, 0.59, 1.09], [2.88, 4.87, 1.81], [2.88, 1.83, 25.75], [0.96, 3.63, 26.47], [2.88, 5.57, 26.97], [2.88, 8.61, 0.59], [0.96, 6.67, 1.09], [2.88, 10.94, 1.81], [2.88, 7.9, 25.75], [0.96, 9.71, 26.47], [2.88, 11.64, 26.97], [6.73, 8.61, 0.59], [4.81, 6.67, 1.09], [6.73, 10.94, 1.81], [6.73, 7.9, 25.75], [4.81, 9.71, 26.47], [6.73, 11.64, 26.97], [-2.88, 9.1, 2.31], [-0.96, 7.3, 2.9], [-2.89, 11.53, 3.53], [-0.97, 9.72, 4.17], [-2.89, 7.9, 4.74], [-0.96, 12.15, 5.34], [-2.89, 10.34, 5.96], [-0.96, 8.5, 6.58], [-2.87, 6.71, 7.16], [-0.97, 10.93, 7.78], [-2.89, 9.13, 8.38], [-0.96, 7.3, 8.99], [-2.9, 11.56, 9.59], [-0.96, 9.74, 10.2], [-2.88, 7.88, 10.82], [-0.98, 6.09, 11.4], [-2.87, 10.29, 11.94], [-0.95, 8.51, 12.64], [-2.87, 6.64, 13.18], [-2.89, 9.61, 14.37], [-0.97, 11.56, 14.92], [-2.9, 7.27, 15.61], [-1.0, 9.11, 16.16], [-2.9, 10.91, 16.72], [-0.96, 6.69, 17.34], [-2.9, 8.5, 17.99], [-0.97, 10.32, 18.57], [-2.9, 6.07, 19.18], [-0.96, 7.89, 19.78], [-2.88, 9.73, 20.4], [-0.96, 11.53, 20.98], [-2.88, 7.29, 21.61], [-0.96, 9.11, 22.22], [-2.88, 10.94, 22.82], [-0.96, 6.67, 23.38], [-2.88, 8.49, 24.03], [-0.96, 10.34, 24.66], [-2.88, 12.14, 25.25], [0.96, 3.02, 2.31], [2.88, 1.22, 2.91], [0.96, 5.45, 3.53], [2.88, 3.64, 4.17], [0.96, 1.83, 4.74], [2.88, 6.07, 5.34], [0.96, 4.26, 5.96], [2.88, 2.42, 6.58], [0.94, 0.63, 7.16], [2.88, 4.86, 7.78], [0.96, 3.05, 8.38], [2.88, 1.22, 8.98], [0.97, 5.48, 9.59], [2.88, 3.66, 10.21], [0.95, 1.81, 10.82], [2.88, 0.08, 11.38], [0.94, 4.22, 11.94], [2.88, 2.46, 12.66], [0.94, 0.56, 13.18], [0.97, 3.53, 14.37], [2.88, 5.41, 14.87], [0.96, 1.19, 15.61], [2.88, 3.01, 16.13], [0.97, 4.84, 16.72], [2.88, 0.6, 17.35], [0.97, 2.42, 17.99], [2.88, 4.24, 18.56], [0.97, -0.01, 19.18], [2.88, 1.81, 19.8], [0.96, 3.65, 20.4], [2.88, 5.44, 20.97], [0.96, 1.21, 21.6], [2.88, 3.03, 22.22], [0.96, 4.86, 22.82], [2.88, 0.6, 23.39], [0.96, 2.41, 24.03], [2.88, 4.26, 24.65], [0.96, 6.06, 25.25], [0.96, 9.1, 2.31], [2.88, 7.3, 2.91], [0.96, 11.53, 3.53], [2.88, 9.72, 4.18], [0.96, 7.9, 4.74], [2.88, 12.15, 5.35], [0.96, 10.34, 5.96], [2.88, 8.49, 6.59], [0.96, 6.7, 7.16], [2.88, 10.95, 7.74], [0.96, 9.12, 8.4], [2.88, 7.29, 9.03], [0.97, 11.56, 9.54], [2.88, 9.74, 10.15], [0.97, 7.89, 10.85], [2.88, 6.11, 11.46], [0.96, 10.35, 11.92], [2.88, 7.87, 13.87], [0.83, 6.47, 13.18], [0.8, 9.63, 14.42], [2.88, 11.57, 14.82], [0.94, 7.28, 15.59], [2.88, 9.15, 16.19], [0.95, 10.93, 16.76], [2.88, 6.69, 17.35], [0.96, 8.51, 17.99], [2.88, 10.33, 18.58], [0.96, 6.07, 19.16], [2.88, 7.89, 19.78], [0.96, 9.73, 20.4], [2.88, 11.54, 21.0], [0.96, 7.29, 21.6], [2.88, 9.1, 22.21], [0.96, 10.94, 22.82], [2.88, 6.67, 23.38], [0.96, 8.48, 24.03], [2.88, 10.34, 24.66], [0.96, 12.14, 25.25], [4.81, 9.1, 2.31], [6.73, 7.3, 2.9], [4.81, 11.53, 3.53], [6.73, 9.72, 4.17], [4.8, 7.9, 4.74], [6.73, 12.15, 5.34], [4.81, 10.34, 5.96], [6.72, 8.5, 6.58], [4.8, 6.7, 7.16], [6.73, 10.93, 7.78], [4.8, 9.12, 8.4], [6.72, 7.3, 8.99], [4.8, 11.56, 9.54], [6.72, 9.74, 10.2], [4.79, 7.89, 10.85], [6.74, 6.09, 11.4], [4.8, 10.36, 11.92], [6.71, 8.51, 12.64], [4.93, 6.46, 13.18], [4.96, 9.63, 14.42], [6.73, 11.56, 14.92], [4.82, 7.28, 15.59], [6.76, 9.11, 16.16], [4.81, 10.93, 16.76], [6.73, 6.69, 17.34], [4.81, 8.51, 17.99], [6.74, 10.32, 18.57], [4.8, 6.07, 19.16], [6.73, 7.88, 19.78], [4.81, 9.73, 20.4], [6.73, 11.53, 20.98], [4.8, 7.29, 21.6], [6.73, 9.11, 22.22], [4.8, 10.94, 22.82], [6.73, 6.67, 23.38], [4.81, 8.48, 24.03], [6.73, 10.34, 24.66], [4.81, 12.14, 25.25], [2.88, -2.15, 13.12]], "top_of_the_easiest_route_A": [[-0.96, 8.61, 0.59], [-2.88, 6.67, 1.09], [-0.96, 10.94, 1.81], [-0.96, 7.9, 25.75], [-2.88, 9.71, 26.47], [-0.96, 11.64, 26.97], [2.88, 2.53, 0.59], [0.96, 0.59, 1.09], [2.88, 4.87, 1.81], [2.88, 1.83, 25.75], [0.96, 3.63, 26.47], [2.88, 5.57, 26.97], [2.88, 8.61, 0.59], [0.96, 6.67, 1.09], [2.88, 10.94, 1.81], [2.88, 7.9, 25.75], [0.96, 9.71, 26.47], [2.88, 11.64, 26.97], [6.73, 8.61, 0.59], [4.81, 6.67, 1.09], [6.73, 10.94, 1.81], [6.73, 7.9, 25.75], [4.81, 9.71, 26.47], [6.73, 11.64, 26.97], [-2.88, 9.11, 2.31], [-0.96, 7.31, 2.91], [-2.88, 11.54, 3.53], [-0.96, 9.73, 4.18], [-2.88, 7.92, 4.74], [-0.96, 12.18, 5.34], [-2.89, 10.36, 5.96], [-0.97, 8.53, 6.59], [-2.88, 6.73, 7.16], [-0.96, 10.97, 7.78], [-2.9, 9.16, 8.41], [-0.98, 7.34, 9.01], [-2.89, 11.6, 9.54], [-0.95, 9.78, 10.2], [-2.95, 7.97, 10.9], [-1.0, 6.16, 11.45], [-2.76, 10.43, 11.95], [-0.99, 8.54, 12.67], [-2.93, 6.59, 13.2], [-2.81, 9.62, 14.41], [-1.0, 11.46, 15.01], [-2.87, 7.24, 15.62], [-0.95, 9.04, 16.17], [-2.9, 10.88, 16.76], [-0.96, 6.64, 17.36], [-2.89, 8.47, 18.0], [-0.96, 10.29, 18.57], [-2.88, 6.04, 19.17], [-0.96, 7.85, 19.78], [-2.89, 9.7, 20.41], [-0.96, 11.5, 20.98], [-2.89, 7.26, 21.6], [-0.96, 9.09, 22.22], [-2.88, 10.92, 22.82], [-0.96, 6.66, 23.39], [-2.88, 8.47, 24.03], [-0.96, 10.33, 24.66], [-2.88, 12.13, 25.25], [0.96, 3.02, 2.3], [2.89, 1.23, 2.9], [0.96, 5.46, 3.53], [2.88, 3.65, 4.17], [0.96, 1.84, 4.73], [2.88, 6.1, 5.34], [0.97, 4.28, 5.96], [2.88, 2.44, 6.58], [0.96, 0.65, 7.15], [2.88, 4.9, 7.76], [0.98, 3.1, 8.4], [2.89, 1.25, 8.99], [0.95, 5.54, 9.58], [2.88, 3.74, 10.21], [1.02, 1.88, 10.82], [2.93, -0.05, 11.27], [0.85, 4.34, 11.97], [2.93, 3.14, 12.78], [2.01, 0.99, 13.34], [0.9, 3.51, 14.4], [2.88, 5.42, 14.83], [0.96, 1.16, 15.7], [2.89, 3.01, 16.14], [0.94, 4.8, 16.71], [2.9, 0.58, 17.37], [0.96, 2.39, 18.0], [2.87, 4.2, 18.58], [0.96, -0.04, 19.17], [2.88, 1.78, 19.79], [0.96, 3.62, 20.41], [2.88, 5.42, 20.98], [0.96, 1.19, 21.61], [2.88, 3.01, 22.22], [0.96, 4.84, 22.83], [2.88, 0.58, 23.39], [0.96, 2.4, 24.03], [2.88, 4.25, 24.66], [0.96, 6.05, 25.26], [0.96, 9.11, 2.31], [2.88, 7.31, 2.91], [0.96, 11.54, 3.53], [2.88, 9.73, 4.17], [0.96, 7.92, 4.74], [2.88, 12.17, 5.34], [0.96, 10.36, 5.96], [2.88, 8.52, 6.58], [0.95, 6.73, 7.16], [2.88, 10.97, 7.78], [0.96, 9.15, 8.39], [2.88, 7.32, 8.99], [0.96, 11.6, 9.57], [2.88, 9.74, 10.2], [0.95, 7.94, 10.84], [2.87, 6.15, 11.44], [0.98, 10.37, 11.99], [2.87, 8.56, 12.66], [0.93, 6.65, 13.2], [0.96, 9.55, 14.4], [2.93, 11.42, 14.99], [0.96, 7.22, 15.63], [2.88, 9.05, 16.14], [0.97, 10.87, 16.75], [2.87, 6.62, 17.36], [0.97, 8.46, 18.0], [2.88, 10.28, 18.57], [0.95, 6.03, 19.17], [2.88, 7.85, 19.79], [0.96, 9.7, 20.41], [2.88, 11.5, 20.98], [0.96, 7.27, 21.6], [2.88, 9.09, 22.22], [0.96, 10.92, 22.82], [2.88, 6.66, 23.39], [0.96, 8.47, 24.03], [2.88, 10.33, 24.65], [0.96, 12.13, 25.25], [4.81, 9.11, 2.3], [6.73, 7.31, 2.9], [4.81, 11.54, 3.53], [6.73, 9.73, 4.17], [4.81, 7.92, 4.74], [6.73, 12.17, 5.34], [4.81, 10.36, 5.95], [6.74, 8.54, 6.57], [4.81, 6.74, 7.15], [6.73, 10.97, 7.77], [4.81, 9.15, 8.38], [6.74, 7.36, 8.96], [4.83, 11.6, 9.56], [6.73, 9.78, 10.2], [4.78, 7.94, 10.8], [6.68, 6.17, 11.31], [4.81, 10.34, 11.96], [6.72, 8.56, 12.66], [4.76, 6.66, 13.19], [4.79, 9.57, 14.38], [6.71, 11.51, 14.88], [4.77, 7.23, 15.64], [6.7, 9.06, 16.13], [4.82, 10.87, 16.73], [6.7, 6.67, 17.39], [4.79, 8.46, 18.01], [6.73, 10.28, 18.57], [4.79, 6.03, 19.19], [6.72, 7.86, 19.8], [4.8, 9.7, 20.41], [6.73, 11.5, 20.98], [4.8, 7.27, 21.61], [6.73, 9.09, 22.23], [4.8, 10.92, 22.82], [6.73, 6.66, 23.39], [4.8, 8.47, 24.03], [6.73, 10.33, 24.66], [4.81, 12.13, 25.25], [-0.01, 0.18, 13.27]]}, "run_times": ["search for forms and paths on the learned potential PET-MAD, 24 runs (107 to 177 atoms): 1 to 3,466 s each on 8 vCPUs (AMD EPYC, AMD EPYC 9755, Intel Xeon).", "search for forms and paths on the learned potential PET-MAD, 3 runs (175 to 177 atoms): 17 to 10,571 s each on 16 vCPUs (AMD EPYC, Intel Xeon, Intel Xeon 6975P-C).", "r²SCAN relaxations of forms, paths and saddles in the DFT code, 23 runs (176 to 177 atoms): 379 to 4,977 s each on 16 vCPUs (AMD EPYC, AMD EPYC 9755, Intel Xeon 6975P-C).", "force constants on the learned potential PET-MAD, from which DFT's optimiser starts (176 atoms): 58 s on 8 vCPUs (AMD EPYC 9755).", "r²SCAN relaxations of forms, paths and saddles in the DFT code (176 atoms): 18 s on one H100.", "r²SCAN single point, with a search for lower electronic states, in the DFT code, 11 runs (108 to 177 atoms): 40 to 82 s each on one H100.", "PBEsol stresses of the perfect crystal, for its lattice, in the DFT code (1 atoms): 5 s on 16 vCPUs (AMD EPYC).", "PBEsol single point, with a search for lower electronic states, in the DFT code, 6 runs (176 to 177 atoms): 27 to 60 s each on one H100.", "RPBE stresses of the perfect crystal, for its lattice, in the DFT code (1 atoms): 5 s on 16 vCPUs (AMD EPYC).", "RPBE single point, with a search for lower electronic states, in the DFT code, 6 runs (176 to 177 atoms): 27 to 37 s each on one H100.", "r²SCAN single point, with a search for lower electronic states, in the DFT code, 2 runs (108 to 176 atoms): 49 to 62 s each on one H200.", "PBEsol single point, with a search for lower electronic states, in the DFT code (176 atoms): 26 s on one H200.", "RPBE single point, with a search for lower electronic states, in the DFT code (176 atoms): 26 s on one H200.", "r²SCAN relaxations of forms, paths and saddles in the DFT code, 10 runs (107 to 108 atoms): 375 to 4,251 s each on 8 vCPUs (AMD EPYC, Intel Xeon).", "PBEsol single point, with a search for lower electronic states, in the DFT code, 4 runs (107 to 108 atoms): 181 to 254 s each on 8 vCPUs (AMD EPYC, AMD EPYC 9755, Intel Xeon).", "RPBE single point, with a search for lower electronic states, in the DFT code, 4 runs (107 to 108 atoms): 178 to 270 s each on 8 vCPUs (AMD EPYC, AMD EPYC 9755).", "r²SCAN single point, with a search for lower electronic states, in the DFT code, 3 runs (107 atoms): 384 to 700 s each on 16 vCPUs (AMD EPYC, AMD EPYC 9755)."]}